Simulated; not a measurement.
{"material": "Cmcm Hf₃AlN(010) on P4₂/nmc ZrO₂(100)", "family": "metals on semiconductors and insulators", "design": {"substrate": "ZrO2 P4_2/nmc", "film": "Hf3AlN", "fit": 1}, "method": "One abrupt interface between two stoichiometric slabs in vacuum, at 0 K, with the film strained to the substrate. Indices are on the axes of each space group's standard setting. Each crystal was relaxed beforehand in r²SCAN+rVV10 in VASP. The learned potential PET-MAD ranked its faces and endings, and with D3 chose the arrangement, and but for magnetic metals and some other magnets set the film's thinning and inner displacements and each slab's far face, which DFT holds as they are. r²SCAN+rVV10 in our DFT code (PAW, 480 eV, dipole correction) relaxed up to 6 Å on each side of the interface, and the same atoms of each slab alone, for up to three pairs of endings. The values are those of the pair with the highest work of separation less the cost of its two cuts, which is the potential's less what the bare slabs gain in DFT. Band edges are those of the unstrained bulk crystals in HSE06, plus any spin–orbit shift from r²SCAN in VASP, lined up by the atoms' potentials in each slab's middle, and followed to the interface along any field there.", "check_against_measurements": {"summary": "The barriers were compared with published measurements on 249 pairs, whatever face was measured and with a pair's two barriers related by its measured gap, and were 0.45 eV off for electrons and 0.53 for holes (root mean square), with the largest misses on wide gaps. Their differences between two substrates under one metal beat predicting none, though for electrons only narrowly without the gaps of over 5 eV, but those between two metals on one substrate didn't: they were 0.44 eV off against 0.38, though 70% of those measured at 0.2 eV or more had the right sign. The works were compared with those of 62 pairs, mostly from liquid drops on ceramics or glass and then raised by 28% (the median by which the solid metals' calculated surface energies exceed their liquids' measured surface tensions), and were 0.76 J/m² too high on average, most of all on nitrides, SiC and diamond, and their differences were worse than predicting none (1.04 against 0.54 J/m²). The dipole is unchecked. Where two metals' barriers were calculated to differ by 0.65 eV or more, the measured difference was typically a third of that, so a ranking of metals is the calculation's, and may not hold in real contacts. The 25 electron barriers that were calculated at 0.6 eV or less, with 1.5 eV or more for holes, were 0.5 eV too low on average. About a fifth of the library was added after this comparison: most of its magnets, ordered alloys and semimetals, every crystal of over 24 atoms, and those with Pr, Nd or a noble gas. Eleven electron barriers with those metals, seven of them Cr's, were then 0.77 eV off, or 0.43 without Cr on BN, which was 2.2 eV too low. Three more were stopped unfinished.", "properties": {"electron barrier": {"bar": "missed, with an error in a change of substrate of 0.63 eV, against a bar of 0.40 and 1.31 for predicting no change", "least_change_taken_as_resolved": "0.65 eV"}, "hole barrier": {"bar": "missed, with an error in a change of substrate of 0.80 eV, against a bar of 0.40 and 1.71 for predicting no change", "least_change_taken_as_resolved": "0.8 eV"}}, "failed": {"a barrier's change between two metals on one substrate": "an error of 0.44 eV, against a bar of 0.40 and 0.38 for predicting no change", "work of separation": "an error in a change of 1.04 J/m², against a bar of 0.45 and 0.54 for predicting no change"}}, "known_limit": "Against measurements of liquid metals on crystals with a gap, this method's works of separation did worse than predicting no change. They are those of ideal, clean faces, and can be many times the measured ones, above all on diamond, SiC and nitrides.", "warnings": ["Nothing tests how far the two crystals would react in time, or whether this interface could be grown. Other faces, endings or oxygen contents can give very different values."], "caution": "Some of these results are doubtful; see the notes after them.", "substrate": {"formula": "ZrO2", "space_group": "P4_2/nmc", "lattice_lengths_A": [3.596, 3.596, 5.201], "face": "(100)", "cells_in_the_ending": 1, "outer_planes_before_relaxing": "ZrO₂, ZrO₂ at 1.8 Å", "on_the_relaxed_bare_face": "each element's outermost atom lies at a depth of 0.0 Å for O and 0.3 Å for Zr", "hse06_gap_eV": 5.69, "r2scan_rvv10_gap_without_spin_orbit_coupling_eV": 4.58, "spin_orbit_coupling_included": true, "bare_ionisation_energy_eV": 7.11, "bare_electron_affinity_eV": 1.41}, "film": {"formula": "Hf3AlN", "space_group": "Cmcm", "lattice_lengths_A": [3.295, 11.325, 8.834], "face": "(010)", "cells_in_the_ending": 1, "outer_planes_before_relaxing": "Hf₂, Hf at 1.0 Å, N₂ at 1.5 Å, Hf at 1.9 Å", "on_the_relaxed_bare_face": "each element's outermost atom lies at a depth of 0.0 Å for Hf, 1.4 Å for N and 4.3 Å for Al", "note": "The lattice lengths are the unstrained crystal's, and the bare levels the strained film's.", "bare_work_function_eV": 4.4}, "fit": "2 cells of Hf₃AlN(010) on 3 of ZrO₂(100), with [100] along [011], in 56.1 Å² and 159 atoms; the film is strained by +0.7% and −4.3% in the plane and +1.7% along its normal", "values": {"electron_barrier_eV": 0.94, "hole_barrier_eV": 4.76, "work_of_separation_J_per_m2": 2.42, "shortest_distance_across_A": 2.05, "interface_dipole_eV": 2.05}, "standard_errors": {}, "definitions": {"electron_barrier_eV": "The substrate's conduction edge less the Fermi level.", "hole_barrier_eV": "The Fermi level less the substrate's valence edge.", "work_of_separation_J_per_m2": "The energy to part the interface into two relaxed slabs, with the film still strained.", "shortest_distance_across_A": "The shortest distance between an atom of the substrate and one of the film.", "interface_dipole_eV": "How far joining raises the film's levels against the substrate's, from where a common vacuum level puts them."}, "search": ["the learned potential PET-MAD, with D3's dispersion, relaxed 30 placings of 3 pairs of endings, and has a work of separation of 2.56 J/m² for this one", "ZrO₂ ends, before relaxing and in one cell of its face, in ZrO₂, ZrO₂ at 1.8 Å", "Hf₃AlN ends, before relaxing and in one cell of its face, in Hf₂, Hf at 1.0 Å, N₂ at 1.5 Å, Hf at 1.9 Å"], "other_endings": ["in the same DFT with Hf₃AlN ending in Al₂, Hf₂ at 1.4 Å, Hf at 2.4 Å, N₂ at 2.9 Å, which ranks 0.81 J/m² behind: electron barrier 0.98 eV, hole barrier 4.71 eV, dipole +1.71 eV and work of separation 1.62 J/m², with a bare work function of 4.11 eV for Hf₃AlN and Al–O nearest across (its joined cell's furthest atom, of O, moved 1.07 Å)", "in the same DFT with Hf₃AlN ending in Al, Hf₂ at 1.4 Å, Hf at 2.4 Å, N₂ at 2.9 Å (the cut goes through a plane of Al₂, and leaves it partly filled, with Al), which ranks 1.06 J/m² behind: electron barrier 1.26 eV, hole barrier 4.44 eV, dipole +2.10 eV and work of separation 1.31 J/m², with a bare work function of 4.77 eV for Hf₃AlN and Al–O nearest across (its joined cell's furthest atom, of O, moved 0.74 Å)"], "bonding": "shortest distance across 2.05 Å (Hf–O, the film's atom first); contacts within 1.17 times their covalent radii and 0.7 Å of both atoms' shortest: Hf–O 10.7 per nm² at 2.05–2.47 Å, Hf–Zr 3.6 per nm² at 2.88–3.31 Å", "structure": {"cell_A": [[3.596, 5.201, 0.0], [-7.192, 5.201, 0.0], [0.0, 0.0, 50.4]], "symbols": "Zr O O Zr O O Zr O O Zr O O Zr O O Zr O O Zr O O Zr O O Zr O O Zr O O Zr O O Zr O O Zr O O Zr O O Zr O O Zr O O Zr O O Zr O O Zr O O Zr O O Zr O O Zr O O Zr O O Zr O O Zr O O Zr O O Zr O O Zr O O Zr O O Zr O O Zr O O Zr O O Zr O O Al Al Hf Hf Hf N N Hf Hf Hf Al Al Hf Hf Hf N N Hf Hf Hf Al Al Hf Hf Hf N N Hf Hf Hf Al Al Hf Hf Hf N N Hf Hf Hf Al Al Hf Hf Hf N N Hf Hf Hf Al Al Hf Hf Hf N N Hf Hf Hf", "substrate_atoms": 99, "positions_from_the_learned_potential_A": [[-3.6, 7.31, 7.38], [-1.8, 6.18, 7.04], [-1.8, 8.63, 7.1], [-1.8, 4.76, 8.65], [-3.59, 5.95, 8.9], [-3.6, 8.59, 8.93], [-3.59, 7.75, 10.87], [-1.8, 6.8, 10.86], [-5.4, 4.19, 10.71], [-1.8, 5.2, 12.55], [-3.6, 6.24, 12.55], [-3.6, 8.84, 12.55], [-3.6, 7.8, 14.35], [-1.8, 6.76, 14.35], [-5.39, 4.16, 14.35], [-1.8, 5.2, 16.15], [-3.6, 6.24, 16.15], [-3.6, 8.84, 16.15], [-3.6, 7.8, 17.95], [-1.8, 6.76, 17.95], [-5.39, 4.16, 17.95], [-1.8, 5.2, 19.74], [-3.6, 6.24, 19.74], [-3.6, 8.84, 19.74], [-3.62, 7.7, 21.47], [-1.81, 6.88, 21.24], [-5.15, 4.22, 21.48], [-1.86, 4.72, 23.69], [-3.47, 6.13, 23.16], [-3.06, 8.68, 23.23], [-3.57, 7.47, 24.82], [-1.93, 6.12, 25.32], [-1.86, 8.62, 25.77], [-0.0, 2.11, 7.38], [-5.39, 6.18, 7.04], [1.8, 3.43, 7.1], [-5.39, 4.76, 8.65], [0.0, 0.75, 8.9], [-0.0, 3.39, 8.93], [0.0, 2.55, 10.87], [-5.39, 6.8, 10.86], [1.8, 4.19, 10.71], [-5.39, 5.2, 12.55], [0.0, 1.04, 12.55], [0.0, 3.64, 12.55], [0.0, 2.6, 14.35], [-5.39, 6.76, 14.35], [1.8, 4.16, 14.35], [-5.39, 5.2, 16.15], [0.0, 1.04, 16.15], [0.0, 3.64, 16.15], [0.0, 2.6, 17.95], [-5.39, 6.76, 17.95], [1.8, 4.16, 17.95], [-5.39, 5.2, 19.74], [0.0, 1.04, 19.74], [0.0, 3.64, 19.74], [-0.09, 2.64, 21.48], [-5.54, 6.71, 21.77], [1.81, 4.09, 21.61], [-5.42, 5.14, 23.25], [-0.16, 0.79, 23.81], [-0.1, 3.56, 23.4], [0.4, 2.31, 25.15], [-5.1, 6.03, 25.19], [1.99, 3.45, 24.66], [-0.0, 7.31, 7.38], [1.8, 6.18, 7.04], [-1.8, 3.43, 7.1], [1.8, 4.76, 8.65], [0.0, 5.95, 8.9], [-3.6, 3.39, 8.93], [0.0, 7.75, 10.87], [-1.8, 1.6, 10.86], [-1.8, 4.19, 10.71], [1.8, 5.2, 12.55], [0.0, 6.24, 12.55], [-3.6, 3.64, 12.55], [-3.6, 2.6, 14.35], [-1.8, 1.56, 14.35], [-1.8, 4.16, 14.35], [1.8, 5.2, 16.15], [0.0, 6.24, 16.15], [-3.6, 3.64, 16.15], [-3.6, 2.6, 17.95], [-1.8, 1.56, 17.95], [-1.8, 4.16, 17.95], [1.8, 5.2, 19.74], [0.0, 6.24, 19.74], [-3.6, 3.64, 19.74], [-0.06, 7.79, 21.49], [-1.79, 1.5, 21.7], [-1.82, 4.15, 21.62], [1.56, 5.12, 23.4], [-0.23, 6.19, 23.22], [-3.7, 3.62, 23.51], [-0.21, 7.42, 25.04], [0.84, 5.66, 25.44], [-1.78, 3.09, 25.28], [3.31, 5.15, 43.36], [-2.99, 3.85, 43.11], [-5.1, 5.39, 41.83], [-0.87, 2.31, 41.84], [-0.29, 7.75, 40.78], [-2.1, 9.06, 40.36], [1.51, 6.44, 40.37], [1.51, 2.55, 39.87], [-4.51, 4.95, 38.86], [-1.47, 2.75, 38.87], [0.61, 1.25, 37.52], [-2.08, 5.15, 37.41], [-2.37, 9.25, 36.07], [1.79, 6.25, 36.08], [-2.99, 3.85, 35.04], [-4.78, 5.15, 34.59], [-1.19, 2.55, 34.59], [0.61, 1.25, 34.13], [-3.61, 6.25, 33.1], [-0.57, 4.04, 33.1], [3.34, 5.13, 31.77], [-3.0, 3.85, 31.71], [-5.07, 5.36, 30.27], [-0.9, 2.34, 30.36], [-0.27, 7.76, 29.37], [-2.05, 9.05, 28.73], [1.49, 6.47, 28.84], [1.48, 2.57, 28.38], [-4.71, 5.08, 27.11], [-1.59, 2.89, 27.42], [1.51, 2.55, 43.36], [-1.2, 6.45, 43.11], [-3.31, 7.99, 41.83], [0.92, 4.91, 41.84], [-2.09, 5.15, 40.78], [-3.9, 6.46, 40.36], [-0.28, 3.84, 40.37], [3.31, 5.15, 39.87], [-2.71, 7.55, 38.86], [0.33, 5.35, 38.87], [2.41, 3.85, 37.52], [-0.29, 7.75, 37.41], [-4.16, 6.65, 36.07], [-0.01, 3.65, 36.08], [-1.19, 6.45, 35.04], [-2.99, 7.75, 34.59], [0.61, 5.15, 34.59], [2.41, 3.85, 34.13], [-1.81, 8.85, 33.1], [1.23, 6.64, 33.1], [1.53, 2.53, 31.77], [-1.18, 6.45, 31.7], [-3.27, 7.96, 30.28], [0.92, 4.93, 30.35], [-2.1, 5.12, 29.4], [-3.86, 6.41, 28.77], [-0.32, 3.86, 28.92], [3.31, 5.21, 28.45], [-2.34, 7.29, 27.43], [0.34, 5.32, 27.38]], "relaxed_positions_A": [[-3.6, 7.31, 7.38], [-1.8, 6.18, 7.04], [-1.8, 8.63, 7.1], [-1.8, 4.76, 8.65], [-3.59, 5.95, 8.9], [-3.6, 8.59, 8.93], [-3.59, 7.75, 10.87], [-1.8, 6.8, 10.86], [-5.4, 4.19, 10.71], [-1.8, 5.2, 12.55], [-3.6, 6.24, 12.55], [-3.6, 8.84, 12.55], [-3.6, 7.8, 14.35], [-1.8, 6.76, 14.35], [-5.39, 4.16, 14.35], [-1.8, 5.2, 16.15], [-3.6, 6.24, 16.15], [-3.6, 8.84, 16.15], [-3.6, 7.8, 17.95], [-1.8, 6.76, 17.95], [-5.39, 4.16, 17.95], [-1.8, 5.2, 19.74], [-3.6, 6.24, 19.74], [-3.6, 8.84, 19.74], [-3.6, 7.73, 21.52], [-1.81, 6.89, 21.22], [-5.2, 4.21, 21.46], [-1.87, 4.76, 23.7], [-3.47, 6.17, 23.14], [-3.05, 8.72, 23.26], [-3.57, 7.51, 24.84], [-1.93, 6.12, 25.31], [-1.85, 8.6, 25.77], [-0.0, 2.11, 7.38], [-5.39, 6.18, 7.04], [1.8, 3.43, 7.1], [-5.39, 4.76, 8.65], [0.0, 0.75, 8.9], [-0.0, 3.39, 8.93], [0.0, 2.55, 10.87], [-5.39, 6.8, 10.86], [1.8, 4.19, 10.71], [-5.39, 5.2, 12.55], [0.0, 1.04, 12.55], [0.0, 3.64, 12.55], [0.0, 2.6, 14.35], [-5.39, 6.76, 14.35], [1.8, 4.16, 14.35], [-5.39, 5.2, 16.15], [0.0, 1.04, 16.15], [0.0, 3.64, 16.15], [0.0, 2.6, 17.95], [-5.39, 6.76, 17.95], [1.8, 4.16, 17.95], [-5.39, 5.2, 19.74], [0.0, 1.04, 19.74], [0.0, 3.64, 19.74], [-0.1, 2.67, 21.53], [-5.53, 6.74, 21.73], [1.8, 4.13, 21.61], [-5.42, 5.19, 23.24], [-0.16, 0.85, 23.74], [-0.12, 3.59, 23.42], [0.4, 2.29, 25.2], [-5.07, 5.99, 25.19], [1.97, 3.45, 24.64], [-0.0, 7.31, 7.38], [1.8, 6.18, 7.04], [-1.8, 3.43, 7.1], [1.8, 4.76, 8.65], [0.0, 5.95, 8.9], [-3.6, 3.39, 8.93], [0.0, 7.75, 10.87], [-1.8, 1.6, 10.86], [-1.8, 4.19, 10.71], [1.8, 5.2, 12.55], [0.0, 6.24, 12.55], [-3.6, 3.64, 12.55], [-3.6, 2.6, 14.35], [-1.8, 1.56, 14.35], [-1.8, 4.16, 14.35], [1.8, 5.2, 16.15], [0.0, 6.24, 16.15], [-3.6, 3.64, 16.15], [-3.6, 2.6, 17.95], [-1.8, 1.56, 17.95], [-1.8, 4.16, 17.95], [1.8, 5.2, 19.74], [0.0, 6.24, 19.74], [-3.6, 3.64, 19.74], [-0.06, 7.8, 21.52], [-1.8, 1.54, 21.65], [-1.82, 4.18, 21.6], [1.57, 5.14, 23.45], [-0.23, 6.23, 23.22], [-3.71, 3.66, 23.49], [-0.21, 7.45, 25.05], [0.92, 5.74, 25.45], [-1.81, 3.14, 25.28], [3.31, 5.13, 43.34], [-2.99, 3.83, 43.09], [-5.11, 5.37, 41.81], [-0.87, 2.29, 41.82], [-0.29, 7.73, 40.76], [-2.1, 9.04, 40.34], [1.51, 6.42, 40.35], [1.51, 2.53, 39.85], [-4.51, 4.93, 38.84], [-1.47, 2.73, 38.85], [0.61, 1.23, 37.5], [-2.09, 5.13, 37.39], [-2.37, 9.23, 36.05], [1.79, 6.23, 36.06], [-2.99, 3.83, 35.02], [-4.79, 5.13, 34.57], [-1.19, 2.53, 34.57], [0.61, 1.23, 34.11], [-3.61, 6.23, 33.08], [-0.57, 4.02, 33.08], [3.33, 5.13, 31.75], [-3.0, 3.82, 31.7], [-5.07, 5.35, 30.27], [-0.89, 2.32, 30.35], [-0.27, 7.74, 29.35], [-2.04, 9.04, 28.74], [1.5, 6.45, 28.8], [1.48, 2.53, 28.32], [-4.66, 5.03, 27.12], [-1.59, 2.91, 27.41], [1.51, 2.53, 43.34], [-1.2, 6.43, 43.09], [-3.31, 7.97, 41.81], [0.92, 4.89, 41.82], [-2.09, 5.13, 40.76], [-3.9, 6.44, 40.34], [-0.28, 3.82, 40.35], [3.3, 5.13, 39.85], [-2.71, 7.53, 38.84], [0.33, 5.33, 38.85], [2.41, 3.83, 37.5], [-0.29, 7.73, 37.39], [-4.16, 6.63, 36.05], [-0.01, 3.63, 36.06], [-1.19, 6.43, 35.02], [-2.99, 7.73, 34.57], [0.61, 5.13, 34.57], [2.41, 3.83, 34.11], [-1.81, 8.83, 33.08], [1.23, 6.63, 33.08], [1.53, 2.52, 31.75], [-1.18, 6.44, 31.69], [-3.28, 7.95, 30.29], [0.93, 4.91, 30.33], [-2.1, 5.1, 29.43], [-3.85, 6.4, 28.79], [-0.31, 3.84, 28.9], [3.33, 5.2, 28.39], [-2.36, 7.28, 27.45], [0.34, 5.31, 27.37]], "largest_force_eV_per_A": 0.079}, "notes_on_the_results": {"warnings": ["The joined cell has rearranged, moving an atom of O in ZrO₂ by 1.4 Å, and another search could end elsewhere."]}, "run_times": ["structure search with the learned potential PET-MAD and D3 (159 atoms): 399 s on 16 vCPUs (AMD EPYC).", "r²SCAN+rVV10 potentials and edges of a bulk crystal in our DFT code (6 atoms): 4 s on 16 vCPUs (AMD EPYC).", "HSE06 band edges of a bulk crystal in our DFT code (6 atoms): 6 s on 16 vCPUs (AMD EPYC).", "r²SCAN+rVV10 relaxation of a slab in our DFT code, 7 runs (60 to 159 atoms): 112 to 2,104 s each on 16 vCPUs (AMD EPYC, Intel Xeon).", "r²SCAN+rVV10 single point of a slab in our DFT code, 3 runs (159 atoms): 422 to 504 s each on 60 vCPUs (Intel Xeon).", "r²SCAN+rVV10 single point of a slab in our DFT code, 4 runs (60 to 99 atoms): 131 to 183 s each on 16 vCPUs (Intel Xeon)."]}